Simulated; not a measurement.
{"material": "Pm-3m LaZn(110) on P6₃/mmc Li₃As(0001)", "family": "metals on semiconductors and insulators", "design": {"substrate": "Li3As", "film": "LaZn", "fit": 1}, "method": "One abrupt interface between two stoichiometric slabs in vacuum, at 0 K, with the film strained to the substrate. Indices are on the axes of each space group's standard setting. Each crystal was relaxed beforehand in r²SCAN+rVV10 in VASP. The learned potential PET-MAD ranked its faces and endings, and with D3 chose the arrangement, and but for magnetic metals and some other magnets set the film's thinning and inner displacements and each slab's far face, which DFT holds as they are. r²SCAN+rVV10 in our DFT code (PAW, 480 eV, dipole correction) relaxed up to 6 Å on each side of the interface, and the same atoms of each slab alone, for up to three pairs of endings. The values are those of the pair with the highest work of separation less the cost of its two cuts, which is the potential's less what the bare slabs gain in DFT. Band edges are those of the unstrained bulk crystals in HSE06, plus any spin–orbit shift from r²SCAN in VASP, lined up by the atoms' potentials in each slab's middle, and followed to the interface along any field there.", "check_against_measurements": {"summary": "The barriers were compared with published measurements on 249 pairs, whatever face was measured and with a pair's two barriers related by its measured gap, and were 0.45 eV off for electrons and 0.53 for holes (root mean square), with the largest misses on wide gaps. Their differences between two substrates under one metal beat predicting none, though for electrons only narrowly without the gaps of over 5 eV, but those between two metals on one substrate didn't: they were 0.44 eV off against 0.38, though 70% of those measured at 0.2 eV or more had the right sign. The works were compared with those of 62 pairs, mostly from liquid drops on ceramics or glass and then raised by 28% (the median by which the solid metals' calculated surface energies exceed their liquids' measured surface tensions), and were 0.76 J/m² too high on average, most of all on nitrides, SiC and diamond, and their differences were worse than predicting none (1.04 against 0.54 J/m²). The dipole is unchecked. Where two metals' barriers were calculated to differ by 0.65 eV or more, the measured difference was typically a third of that, so a ranking of metals is the calculation's, and may not hold in real contacts. The 25 electron barriers that were calculated at 0.6 eV or less, with 1.5 eV or more for holes, were 0.5 eV too low on average. About a fifth of the library was added after this comparison: most of its magnets, ordered alloys and semimetals, every crystal of over 24 atoms, and those with Pr, Nd or a noble gas. Eleven electron barriers with those metals, seven of them Cr's, were then 0.77 eV off, or 0.43 without Cr on BN, which was 2.2 eV too low. Three more were stopped unfinished.", "properties": {"electron barrier": {"bar": "missed, with an error in a change of substrate of 0.63 eV, against a bar of 0.40 and 1.31 for predicting no change", "least_change_taken_as_resolved": "0.65 eV"}, "hole barrier": {"bar": "missed, with an error in a change of substrate of 0.80 eV, against a bar of 0.40 and 1.71 for predicting no change", "least_change_taken_as_resolved": "0.8 eV"}}, "failed": {"a barrier's change between two metals on one substrate": "an error of 0.44 eV, against a bar of 0.40 and 0.38 for predicting no change", "work of separation": "an error in a change of 1.04 J/m², against a bar of 0.45 and 0.54 for predicting no change"}}, "known_limit": "Against measurements of liquid metals on crystals with a gap, this method's works of separation did worse than predicting no change. They are those of ideal, clean faces, and can be many times the measured ones, above all on diamond, SiC and nitrides.", "warnings": ["Nothing tests how far the two crystals would react in time, or whether this interface could be grown. Other faces, endings or oxygen contents can give very different values."], "caution": "Some of these results are doubtful; see the notes after them.", "substrate": {"formula": "Li3As", "space_group": "P6_3/mmc", "lattice_lengths_A": [4.345, 4.345, 7.748], "face": "(0001)", "cells_in_the_ending": 1, "outer_planes_before_relaxing": "Li, LiAs at 1.3 Å, Li at 2.6 Å", "on_the_relaxed_bare_face": "each element's outermost atom lies at a depth of 0.0 Å for Li and 1.1 Å for As", "hse06_gap_eV": 1.08, "r2scan_rvv10_gap_without_spin_orbit_coupling_eV": 0.99, "spin_orbit_coupling_included": true, "bare_ionisation_energy_eV": 3.24, "bare_electron_affinity_eV": 2.16}, "film": {"formula": "LaZn", "space_group": "Pm-3m", "lattice_lengths_A": [3.736, 3.736, 3.736], "face": "(110)", "cells_in_the_ending": 1, "outer_planes_before_relaxing": "LaZn, LaZn at 2.6 Å", "on_the_relaxed_bare_face": "each element's outermost atom lies at a depth of 0.0 Å for La and 0.0 Å for Zn", "note": "The lattice lengths are the unstrained crystal's, and the bare levels the strained film's.", "bare_work_function_eV": 3.21}, "fit": "4 cells of LaZn(110) on 5 of Li₃As(0001), with [001] along [1-100], in 81.7 Å² and 160 atoms; the film is strained by +2.8% and +0.7% in the plane and −1.3% along its normal", "values": {"electron_barrier_eV": -0.06, "hole_barrier_eV": 1.14, "work_of_separation_J_per_m2": 0.9, "shortest_distance_across_A": 2.52, "interface_dipole_eV": 1.11}, "standard_errors": {"electron_barrier_eV": 0.2, "hole_barrier_eV": 0.2, "interface_dipole_eV": 0.2}, "definitions": {"electron_barrier_eV": "The substrate's conduction edge less the Fermi level.", "hole_barrier_eV": "The Fermi level less the substrate's valence edge.", "work_of_separation_J_per_m2": "The energy to part the interface into two relaxed slabs, with the film still strained.", "shortest_distance_across_A": "The shortest distance between an atom of the substrate and one of the film.", "interface_dipole_eV": "How far joining raises the film's levels against the substrate's, from where a common vacuum level puts them.", "standard_errors": "Rough allowances for tied endings, a field in a slab, charge in r²SCAN's bands or a semimetal's gap on the k-mesh. They aren't statistical, and leave out the method's own error."}, "search": ["the learned potential PET-MAD, with D3's dispersion, relaxed 32 placings, and has a work of separation of 1.12 J/m² for this one", "Li₃As ends, before relaxing and in one cell of its face, in Li, LiAs at 1.3 Å, Li at 2.6 Å", "LaZn ends, before relaxing and in one cell of its face, in LaZn, LaZn at 2.6 Å"], "other_endings": [], "bonding": "shortest distance across 2.52 Å (Zn–Li, the film's atom first); contacts within 1.17 times their covalent radii and 0.7 Å of both atoms' shortest: Zn–Li 8.6 per nm² at 2.52–2.68 Å, La–As 6.1 per nm² at 3.07–3.28 Å, La–Li 11.0 per nm² at 3.15–3.72 Å", "structure": {"cell_A": [[0.0, 7.526, 0.0], [-10.862, -3.763, 0.0], [0.0, 0.0, 48.0]], "symbols": "Li Li As Li Li Li As Li Li Li As Li Li Li As Li Li Li As Li Li Li As Li Li Li As Li Li Li As Li Li Li As Li Li Li As Li Li Li As Li Li Li As Li Li Li As Li Li Li As Li Li Li As Li Li Li As Li Li Li As Li Li Li As Li Li Li As Li Li Li As Li Li Li As Li Li Li As Li Li Li As Li Li Li As Li Li Li As Li Li Li As Li Li Li As Li Li Li As Li Li Li As Li Li Li As Li La Zn La Zn La Zn La Zn La Zn La Zn La Zn La Zn La Zn La Zn La Zn La Zn La Zn La Zn La Zn La Zn La Zn La Zn La Zn La Zn", "substrate_atoms": 120, "positions_from_the_learned_potential_A": [[-6.52, 1.25, 6.97], [-8.69, -0.0, 8.23], [-8.69, 2.51, 8.11], [-6.52, 1.25, 9.46], [-8.69, 2.51, 10.72], [-8.69, 0.0, 12.0], [-6.52, 1.25, 12.0], [-8.69, 2.51, 13.28], [-6.52, 1.25, 14.59], [-8.69, 0.0, 15.87], [-8.69, 2.51, 15.87], [-6.52, 1.25, 17.16], [-8.69, 2.51, 18.46], [-8.69, 0.0, 19.75], [-6.52, 1.25, 19.75], [-8.69, 2.51, 21.03], [-6.52, 1.25, 22.34], [-8.69, 0.0, 23.62], [-8.69, 2.51, 23.62], [-6.58, 1.22, 24.89], [-8.68, 2.42, 26.43], [-8.62, -0.04, 27.52], [-6.48, 1.26, 27.51], [-9.87, 1.53, 29.53], [-2.17, 1.25, 6.97], [-4.35, -0.0, 8.23], [-4.34, 2.51, 8.11], [-2.18, 1.25, 9.46], [-4.35, 2.51, 10.72], [-4.34, 0.0, 12.0], [-2.17, 1.25, 12.0], [-4.34, 2.51, 13.28], [-2.17, 1.25, 14.59], [-4.34, 0.0, 15.87], [-4.34, 2.51, 15.87], [-2.17, 1.25, 17.16], [-4.34, 2.51, 18.46], [-4.34, 0.0, 19.75], [-2.17, 1.25, 19.75], [-4.34, 2.51, 21.03], [-2.17, 1.25, 22.34], [-4.34, 0.0, 23.62], [-4.34, 2.51, 23.62], [-2.23, 1.27, 24.86], [-4.44, 2.37, 26.11], [-4.31, -0.05, 28.01], [-2.12, 1.26, 27.5], [-4.46, 2.66, 28.54], [-4.34, 5.02, 6.97], [-6.52, 3.76, 8.23], [-6.52, -1.25, 8.11], [-4.35, 5.01, 9.46], [-6.52, -1.25, 10.72], [-6.52, 3.76, 12.0], [-4.34, 5.02, 12.0], [-6.52, -1.25, 13.28], [-4.34, 5.02, 14.59], [-6.52, 3.76, 15.87], [-6.52, -1.25, 15.87], [-4.34, 5.02, 17.16], [-6.52, -1.25, 18.46], [-6.52, 3.76, 19.75], [-4.34, 5.02, 19.75], [-6.52, -1.25, 21.03], [-4.34, 5.02, 22.34], [-6.52, 3.76, 23.62], [-6.52, -1.25, 23.62], [-4.37, 5.0, 24.83], [-6.37, -1.2, 26.35], [-6.61, 3.78, 27.41], [-4.28, 4.93, 27.33], [-5.51, 5.48, 29.34], [-8.69, -2.51, 6.97], [-0.0, 7.52, 8.23], [-10.86, -1.25, 8.11], [-8.69, -2.51, 9.46], [-0.0, 2.51, 10.72], [0.0, 0.0, 12.0], [-8.69, -2.51, 12.0], [-10.86, -1.25, 13.28], [-8.69, -2.51, 14.59], [0.0, 0.0, 15.87], [-10.86, -1.25, 15.87], [-8.69, -2.51, 17.16], [-10.86, -1.25, 18.46], [0.0, 0.0, 19.75], [-8.69, -2.51, 19.75], [-10.86, -1.25, 21.03], [-8.69, -2.51, 22.34], [0.0, 0.0, 23.62], [-10.86, -1.25, 23.62], [-8.57, -2.51, 24.88], [-10.73, -1.12, 26.09], [-0.05, 0.0, 26.21], [-8.84, -2.54, 27.47], [-0.01, 2.65, 28.53], [-10.86, 1.25, 6.97], [-2.17, 3.76, 8.23], [-2.17, 6.27, 8.11], [-0.0, 5.01, 9.46], [-2.18, 6.27, 10.72], [-2.17, 3.76, 12.0], [-0.0, 5.02, 12.0], [-2.17, 6.27, 13.28], [-0.0, 5.02, 14.59], [-2.17, 3.76, 15.87], [-2.17, 6.27, 15.87], [-0.0, 5.02, 17.16], [-2.17, 6.27, 18.46], [-2.17, 3.76, 19.75], [-0.0, 5.02, 19.75], [-2.17, 6.27, 21.03], [-0.0, 5.02, 22.34], [-2.17, 3.76, 23.62], [-2.17, 6.27, 23.62], [-0.01, 5.02, 24.8], [-2.35, 6.29, 26.31], [-2.19, 3.68, 26.89], [-0.11, 5.05, 27.32], [-0.06, 7.46, 28.5], [-7.68, -2.3, 41.03], [-4.96, 3.34, 41.01], [-4.95, 5.23, 38.45], [-7.69, 3.34, 38.48], [-7.68, -2.3, 35.86], [-4.96, 3.35, 35.86], [-5.11, 5.35, 33.29], [-7.56, 3.3, 33.1], [-8.38, -2.62, 30.49], [-4.88, 3.46, 31.0], [-2.25, 5.23, 41.03], [-10.39, -0.42, 41.01], [-10.39, 1.47, 38.45], [-2.26, 3.34, 38.48], [-2.25, 5.23, 35.86], [-10.39, -0.42, 35.86], [-10.26, 1.52, 33.26], [-2.27, 3.82, 32.89], [-2.25, 5.2, 29.81], [-10.55, -0.51, 31.06], [-7.68, 1.46, 41.03], [-4.96, -0.42, 41.01], [-4.95, 1.47, 38.45], [-7.69, -0.42, 38.48], [-7.68, 1.46, 35.86], [-4.96, -0.42, 35.86], [-4.82, 1.52, 33.45], [-7.92, -0.59, 33.03], [-6.88, 1.15, 30.48], [-4.4, -0.46, 31.01], [-2.25, 1.46, 41.03], [-10.39, 3.34, 41.01], [-10.39, -2.29, 38.45], [-2.26, -0.42, 38.48], [-2.25, 1.46, 35.86], [-10.39, 3.35, 35.86], [-10.66, -2.3, 33.54], [-2.25, 6.72, 32.82], [-2.29, 1.54, 30.63], [-0.06, 7.15, 31.08]], "relaxed_positions_A": [[-6.52, 1.25, 6.97], [-8.69, -0.0, 8.23], [-8.69, 2.51, 8.11], [-6.52, 1.25, 9.46], [-8.69, 2.51, 10.72], [-8.69, 0.0, 12.0], [-6.52, 1.25, 12.0], [-8.69, 2.51, 13.28], [-6.52, 1.25, 14.59], [-8.69, 0.0, 15.87], [-8.69, 2.51, 15.87], [-6.52, 1.25, 17.16], [-8.69, 2.51, 18.46], [-8.69, 0.0, 19.75], [-6.52, 1.25, 19.75], [-8.69, 2.51, 21.03], [-6.52, 1.25, 22.34], [-8.69, 0.0, 23.62], [-8.69, 2.51, 23.62], [-6.61, 1.23, 24.92], [-8.69, 2.45, 26.55], [-8.62, -0.02, 27.63], [-6.49, 1.28, 27.54], [-9.94, 1.44, 29.59], [-2.17, 1.25, 6.97], [-4.35, -0.0, 8.23], [-4.34, 2.51, 8.11], [-2.18, 1.25, 9.46], [-4.35, 2.51, 10.72], [-4.34, 0.0, 12.0], [-2.17, 1.25, 12.0], [-4.34, 2.51, 13.28], [-2.17, 1.25, 14.59], [-4.34, 0.0, 15.87], [-4.34, 2.51, 15.87], [-2.17, 1.25, 17.16], [-4.34, 2.51, 18.46], [-4.34, 0.0, 19.75], [-2.17, 1.25, 19.75], [-4.34, 2.51, 21.03], [-2.17, 1.25, 22.34], [-4.34, 0.0, 23.62], [-4.34, 2.51, 23.62], [-2.23, 1.28, 24.91], [-4.47, 2.37, 26.15], [-4.34, -0.05, 28.08], [-2.13, 1.26, 27.59], [-4.42, 2.67, 28.58], [-4.34, 5.02, 6.97], [-6.52, 3.76, 8.23], [-6.52, -1.25, 8.11], [-4.35, 5.01, 9.46], [-6.52, -1.25, 10.72], [-6.52, 3.76, 12.0], [-4.34, 5.02, 12.0], [-6.52, -1.25, 13.28], [-4.34, 5.02, 14.59], [-6.52, 3.76, 15.87], [-6.52, -1.25, 15.87], [-4.34, 5.02, 17.16], [-6.52, -1.25, 18.46], [-6.52, 3.76, 19.75], [-4.34, 5.02, 19.75], [-6.52, -1.25, 21.03], [-4.34, 5.02, 22.34], [-6.52, 3.76, 23.62], [-6.52, -1.25, 23.62], [-4.37, 5.01, 24.83], [-6.39, -1.18, 26.42], [-6.6, 3.78, 27.45], [-4.28, 4.93, 27.3], [-5.47, 5.39, 29.34], [-8.69, -2.51, 6.97], [-0.0, 7.52, 8.23], [-10.86, -1.25, 8.11], [-8.69, -2.51, 9.46], [-0.0, 2.51, 10.72], [0.0, 0.0, 12.0], [-8.69, -2.51, 12.0], [-10.86, -1.25, 13.28], [-8.69, -2.51, 14.59], [0.0, 0.0, 15.87], [-10.86, -1.25, 15.87], [-8.69, -2.51, 17.16], [-10.86, -1.25, 18.46], [0.0, 0.0, 19.75], [-8.69, -2.51, 19.75], [-10.86, -1.25, 21.03], [-8.69, -2.51, 22.34], [0.0, 0.0, 23.62], [-10.86, -1.25, 23.62], [-8.55, -2.52, 24.92], [-10.64, -1.07, 26.12], [-0.05, 0.07, 26.28], [-8.81, -2.51, 27.5], [-0.04, 2.62, 28.57], [-10.86, 1.25, 6.97], [-2.17, 3.76, 8.23], [-2.17, 6.27, 8.11], [-0.0, 5.01, 9.46], [-2.18, 6.27, 10.72], [-2.17, 3.76, 12.0], [0.0, 5.02, 12.0], [-2.17, 6.27, 13.28], [0.0, 5.02, 14.59], [-2.17, 3.76, 15.87], [-2.17, 6.27, 15.87], [0.0, 5.02, 17.16], [-2.17, 6.27, 18.46], [-2.17, 3.76, 19.75], [0.0, 5.02, 19.75], [-2.17, 6.27, 21.03], [0.0, 5.02, 22.34], [-2.17, 3.76, 23.62], [-2.17, 6.27, 23.62], [-0.01, 5.06, 24.82], [-2.35, 6.32, 26.37], [-2.18, 3.68, 26.86], [-0.11, 5.07, 27.33], [0.02, 7.48, 28.59], [-7.63, -2.35, 41.23], [-4.92, 3.3, 41.21], [-4.91, 5.19, 38.65], [-7.64, 3.3, 38.68], [-7.63, -2.35, 36.06], [-4.92, 3.3, 36.06], [-5.03, 5.26, 33.46], [-7.64, 3.35, 33.26], [-8.32, -2.44, 30.65], [-4.75, 3.49, 31.09], [-2.2, 5.18, 41.23], [-10.35, -0.47, 41.21], [-10.34, 1.42, 38.65], [-2.21, 3.3, 38.68], [-2.2, 5.18, 36.06], [-10.35, -0.46, 36.06], [-10.29, 1.44, 33.34], [-2.27, 3.81, 32.91], [-2.26, 5.2, 29.8], [-10.67, -0.58, 31.14], [-7.63, 1.42, 41.23], [-4.92, -0.47, 41.21], [-4.91, 1.42, 38.65], [-7.64, -0.47, 38.68], [-7.63, 1.42, 36.06], [-4.92, -0.46, 36.06], [-4.96, 1.47, 33.55], [-7.76, -0.54, 33.24], [-6.87, 1.31, 30.58], [-4.55, -0.58, 31.09], [-2.2, 1.42, 41.23], [-10.35, 3.3, 41.21], [-10.34, -2.34, 38.65], [-2.21, -0.47, 38.68], [-2.2, 1.42, 36.06], [-10.35, 3.3, 36.06], [-10.59, -2.34, 33.69], [-2.23, 6.62, 32.88], [-2.33, 1.44, 30.84], [0.08, 7.17, 31.15]], "largest_force_eV_per_A": 0.05}, "notes_on_the_results": {"warnings": ["The Fermi level has reached r²SCAN's own conduction band, whose carriers hold it back, so the barriers are less sure. The edges are read just behind the relaxed atoms.", "A negative barrier's size isn't reliable, since the edges were corrected after the charge had settled, and the k-mesh misses the band's extremum. It means that there is little or no barrier, and that the other is about the gap.", "The joined cell has rearranged, moving an atom of Li in Li₃As by 2.5 Å, and another search could end elsewhere."]}, "run_times": ["structure search with the learned potential PET-MAD and D3 (160 atoms): 343 s on 16 vCPUs (AMD EPYC).", "r²SCAN+rVV10 potentials and edges of a bulk crystal in our DFT code (8 atoms): 4 s on 16 vCPUs (AMD EPYC).", "HSE06 band edges of a bulk crystal in our DFT code (8 atoms): 6 s on 16 vCPUs (AMD EPYC).", "r²SCAN+rVV10 relaxation of a slab in our DFT code, 3 runs (40 to 160 atoms): 40 to 335 s each on 16 vCPUs (AMD EPYC, Intel Xeon).", "r²SCAN+rVV10 single point of a slab in our DFT code, 3 runs (40 to 160 atoms): 53 to 382 s each on 16 vCPUs (AMD EPYC, Intel Xeon)."]}